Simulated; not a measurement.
{"material": "R-3 MgPdF₆(0001) on R-3 NiTiO₃(0001)", "family": "junctions of semiconductors and insulators", "design": {"substrate": "NiTiO3", "film": "MgPdF6", "fit": 1}, "method": "One abrupt interface between two stoichiometric slabs in vacuum, at 0 K, with the film strained to the substrate. Indices are on the axes of each space group's standard setting. Each crystal was relaxed beforehand in r²SCAN+rVV10 in VASP. The learned potential PET-MAD ranked its faces and endings, and with D3 chose the arrangement, and but for magnetic metals and some other magnets set the film's thinning and inner displacements and each slab's far face, which DFT holds as they are. r²SCAN+rVV10 in our DFT code (PAW, 480 eV, dipole correction) relaxed up to 6 Å on each side of the interface, and the same atoms of each slab alone, for up to three pairs of endings. The values are those of the pair with the highest work of separation less the cost of its two cuts, which is the potential's less what the bare slabs gain in DFT. Band edges are those of the unstrained bulk crystals in HSE06, plus any spin–orbit shift from r²SCAN in VASP, lined up by the atoms' potentials in each slab's middle, and followed to the interface along any field there.", "check_against_measurements": {"summary": "The valence offsets were compared with published measurements on 103 pairs, whatever face was measured, and the conduction offsets on 40, many of them derived from measured gaps. They were 0.91 and 0.93 eV off (root mean square). Half of the valence offsets were within 0.38 eV, but 19 missed by over 1 eV, and the worst by 3.9 eV. Sorted afterwards, those with a face that is said to be made neutral by a partly filled plane, or with a warning of a field, did no better than predicting no change, and those with a gap of over 6 eV were about 1.2 eV off. The work and the dipole are unchecked. About a fifth of the library was added after this comparison: most of its magnets, ordered alloys and semimetals, every crystal of over 24 atoms, and those with Pr, Nd or a noble gas.", "properties": {"valence offset": {"bar": "missed, with a mean error in a change of 0.92 eV, against a bar of 0.35 and 1.76 for predicting no change", "least_change_taken_as_resolved": "0.95 eV"}, "conduction offset": {"bar": "missed, with a mean error in a change of 0.70 eV, against a bar of 0.35 and 1.42 for predicting no change", "least_change_taken_as_resolved": "0.95 eV"}}}, "known_limit": "Our DFT code often warns that a k-mesh, which is shifted off Γ, lacks the crystal's symmetry. For 107 bulk crystals with that warning, the HSE06 gaps were within 0.1 eV of VASP's. Its effect on the slabs is untested.", "warnings": ["HSE06 can miss a magnet's gap by over 1 eV. It makes those of iron(III)'s and chromium(III)'s oxides too wide, and those of manganese(II)'s compounds too narrow.", "Nothing tests how far the two crystals would react in time, or whether this interface could be grown. Other faces, endings or oxygen contents can give very different values."], "caution": "Some of these results are doubtful; see the notes after them.", "substrate": {"formula": "NiTiO3", "space_group": "R-3", "lattice_lengths_A": [5.018, 5.018, 13.658], "face": "(0001)", "cells_in_the_ending": 1, "outer_planes_before_relaxing": "Ni, O₃ at 0.9 Å, Ti at 1.7 Å, Ti at 2.4 Å", "on_the_relaxed_bare_face": "each element's outermost atom lies at a depth of 0.0 Å for Ni, 0.5 Å for O and 1.3 Å for Ti", "hse06_gap_eV": 4.17, "r2scan_rvv10_gap_without_spin_orbit_coupling_eV": 2.34, "spin_orbit_coupling_included": false, "bare_ionisation_energy_eV": 6.54, "bare_electron_affinity_eV": 2.37}, "film": {"formula": "MgPdF6", "space_group": "R-3", "lattice_lengths_A": [4.859, 4.859, 13.521], "face": "(0001)", "cells_in_the_ending": 2, "outer_planes_before_relaxing": "Mg, F₆ at 1.1 Å, Pd₂ at 2.3 Å", "on_the_relaxed_bare_face": "each element's outermost atom lies at a depth of 0.0 Å for F, 1.0 Å for Mg and 1.1 Å for Pd", "note": "The lattice lengths are the unstrained crystal's, and the bare levels the strained film's.", "hse06_gap_eV": 4.24, "r2scan_rvv10_gap_without_spin_orbit_coupling_eV": 2.47, "spin_orbit_coupling_included": true, "bare_ionisation_energy_eV": 11.88, "bare_electron_affinity_eV": 7.64}, "fit": "2 cells of MgPdF₆(0001) on 2 of NiTiO₃(0001), with [11-20] along [2-1-10], in 43.6 Å² and 144 atoms; the film is strained by +3.3% and +3.3% in the plane and −2.9% along its normal", "values": {"valence_offset_eV": -1.51, "conduction_offset_eV": -1.44, "work_of_separation_J_per_m2": 1.51, "shortest_distance_across_A": 2.04, "interface_dipole_eV": 3.83, "alignment": "staggered (type II), with the lower conduction edge in MgPdF₆ and the higher valence edge in NiTiO₃"}, "standard_errors": {}, "definitions": {"valence_offset_eV": "The film's valence edge less the substrate's.", "conduction_offset_eV": "The film's conduction edge less the substrate's.", "work_of_separation_J_per_m2": "The energy to part the interface into two relaxed slabs, with the film still strained.", "shortest_distance_across_A": "The shortest distance between an atom of the substrate and one of the film.", "interface_dipole_eV": "How far joining raises the film's levels against the substrate's, from where a common vacuum level puts them."}, "search": ["the learned potential PET-MAD, with D3's dispersion, relaxed 32 placings, and has a work of separation of 2.03 J/m² for this one", "NiTiO₃ ends, before relaxing and in one cell of its face, in Ni, O₃ at 0.9 Å, Ti at 1.7 Å, Ti at 2.4 Å", "MgPdF₆(0001) is made neutral by a partly filled outer plane, and ends, before relaxing and in 2 cells of its face, in Mg, F₆ at 1.1 Å, Pd₂ at 2.3 Å", "the potential has no spin, and was given Mg in place of Ni"], "other_endings": [], "bonding": "shortest distance across 2.04 Å (F–Ni, the film's atom first); contacts within 1.17 times their covalent radii and 0.7 Å of both atoms' shortest: F–Ni 11.5 per nm² at 2.04–2.11 Å, Mg–O 6.9 per nm² at 2.06–2.08 Å", "magnetism": ["bulk NiTiO₃ is antiferromagnetic, with 1.6 µB on Ni, which came lowest from 8 collinear starts in VASP's r²SCAN before it was relaxed, by 3 meV for each magnetic atom; longer and non-collinear orders weren't tried, and the real crystal's may differ", "in our DFT code's spheres, which differ from VASP's, its magnetic atoms nearest the interface have 1.6 µB on Ni, against 1.5 µB on Ni at the bare face; inside the slab they have 1.6 µB on Ni", "NiTiO₃'s cells are counted as magnetic ones, and its slab's moments needn't cancel", "with spins started as in the bulk, the joined cell has −0.3 µB, and its parts 0.0"], "moments_of_the_structures_atoms_bohr_magnetons": [1.55, 0.08, 0.08, 0.08, 0.01, -0.04, -0.07, -0.07, -0.07, -1.62, -1.63, -0.07, -0.07, -0.07, -0.04, 0.05, 0.07, 0.07, 0.07, 1.62, 1.62, 0.07, 0.07, 0.07, 0.04, -0.04, -0.05, -0.05, -0.06, -1.6, -1.58, -0.07, -0.07, -0.07, -0.05, 0.01, 0.04, 0.05, 0.04, 1.62, 1.55, 0.08, 0.08, 0.08, 0.01, -0.04, -0.07, -0.07, -0.07, -1.62, -1.63, -0.07, -0.07, -0.07, -0.04, 0.05, 0.07, 0.07, 0.07, 1.62, 1.62, 0.07, 0.07, 0.07, 0.04, -0.05, -0.06, -0.06, -0.06, -1.54, -1.61, -0.07, -0.08, -0.06, -0.03, 0.01, 0.04, 0.04, 0.04, 1.65, -0.0, 0.0, 0.0, -0.0, -0.0, -0.0, 0.0, -0.0, -0.0, 0.0, 0.0, -0.0, 0.0, -0.0, -0.0, 0.0, 0.0, 0.0, 0.0, 0.0, 0.0, 0.0, 0.0, 0.0, 0.0, 0.0, -0.0, 0.0, 0.0, -0.0, -0.0, -0.0, 0.0, -0.0, 0.0, 0.0, 0.0, -0.0, -0.0, -0.0, -0.0, -0.0, 0.0, 0.0, 0.0, -0.0, 0.0, -0.0, 0.0, 0.01, 0.0, 0.01, -0.04, 0.01, -0.06, 0.04, -0.34, 0.02, 0.02, 0.02, -0.0, 0.03, -0.01, -0.0], "structure": {"cell_A": [[5.018, 0.0, 0.0], [0.0, 8.692, 0.0], [0.0, 0.0, 48.0]], "symbols": "Ni O O O Ti Ti O O O Ni Ni O O O Ti Ti O O O Ni Ni O O O Ti Ti O O O Ni Ni O O O Ti Ti O O O Ni Ni O O O Ti Ti O O O Ni Ni O O O Ti Ti O O O Ni Ni O O O Ti Ti O O O Ni Ni O O O Ti Ti O O O Ni Mg F F F F F F Pd Pd F F F F F F Mg Mg F F F F F F Pd Pd F F F F F F Mg Mg F F F F F F Pd Pd F F F F F F Mg Mg F F F F F F Pd Pd F F F F F F Mg", "substrate_atoms": 80, "positions_from_the_learned_potential_A": [[2.51, 1.45, 6.93], [1.62, 3.08, 7.28], [4.36, 1.4, 7.28], [4.05, 4.21, 7.28], [5.02, 2.9, 8.12], [5.02, 8.69, 8.62], [0.84, 4.21, 9.49], [0.72, 1.51, 9.49], [3.46, 2.97, 9.49], [2.51, 1.45, 10.45], [5.02, 2.9, 10.98], [1.69, 0.14, 11.92], [1.79, 2.81, 11.92], [4.05, 1.39, 11.92], [2.51, 4.35, 12.71], [2.51, 1.45, 13.33], [0.82, 1.31, 14.13], [3.23, 2.98, 14.13], [3.48, 0.06, 14.13], [0.0, 2.9, 15.07], [5.02, 0.0, 15.53], [4.2, 1.59, 16.47], [4.3, 4.26, 16.47], [1.54, 2.84, 16.47], [2.51, 1.45, 17.27], [5.02, 2.9, 17.88], [3.33, 2.76, 18.68], [3.23, 0.09, 18.68], [0.97, 1.51, 18.68], [2.51, 4.36, 19.67], [2.5, 1.43, 20.22], [1.66, 3.06, 21.09], [4.35, 1.4, 21.04], [4.04, 4.25, 21.08], [5.01, 2.9, 21.88], [0.01, 8.69, 22.47], [0.8, 4.24, 23.35], [0.71, 1.56, 23.32], [3.43, 2.92, 23.34], [2.47, 1.28, 24.27], [5.02, 5.8, 6.93], [4.13, 7.43, 7.28], [1.85, 5.75, 7.28], [1.54, 8.56, 7.28], [2.51, 7.24, 8.12], [2.51, 4.35, 8.62], [3.35, 8.56, 9.49], [3.23, 5.86, 9.49], [0.95, 7.32, 9.49], [5.02, 5.8, 10.45], [2.51, 7.24, 10.98], [4.2, 4.49, 11.92], [4.3, 7.16, 11.92], [1.54, 5.74, 11.92], [0.0, 8.69, 12.71], [5.02, 5.79, 13.33], [3.33, 5.65, 14.13], [0.72, 7.33, 14.13], [0.97, 4.4, 14.13], [2.51, 7.24, 15.07], [2.51, 4.35, 15.53], [1.69, 5.94, 16.47], [1.79, 8.61, 16.47], [4.05, 7.19, 16.47], [0.0, 5.79, 17.27], [2.51, 7.24, 17.88], [0.82, 7.1, 18.68], [0.72, 4.43, 18.68], [3.48, 5.85, 18.68], [0.0, 8.68, 19.64], [0.0, 5.81, 20.25], [4.16, 7.43, 21.07], [1.82, 5.7, 21.12], [1.54, 8.59, 21.07], [2.52, 7.25, 22.02], [2.49, 4.37, 22.56], [3.37, 8.58, 23.23], [3.28, 5.82, 23.27], [0.94, 7.33, 23.25], [0.01, 5.97, 24.34], [2.47, 1.51, 40.08], [0.93, 4.55, 41.03], [3.12, 3.03, 41.06], [3.3, 5.76, 40.97], [3.41, 0.04, 41.01], [0.68, 7.25, 40.99], [0.84, 1.19, 41.07], [2.45, 4.47, 39.96], [4.98, 8.59, 39.96], [4.04, 4.24, 38.81], [1.74, 5.83, 38.8], [1.58, 2.9, 38.93], [1.64, 8.69, 38.91], [4.14, 1.44, 38.92], [4.13, 7.35, 38.78], [4.97, 2.95, 37.7], [2.48, 7.23, 37.66], [3.42, 5.89, 36.61], [0.67, 4.41, 36.61], [0.82, 7.15, 36.6], [0.91, 1.55, 36.61], [3.18, 0.06, 36.61], [3.33, 2.8, 36.6], [4.99, 5.82, 35.51], [2.48, 1.47, 35.51], [1.53, 5.74, 34.41], [4.28, 7.23, 34.42], [4.13, 4.49, 34.42], [4.04, 1.39, 34.41], [1.77, 2.88, 34.42], [1.62, 0.14, 34.42], [2.48, 4.37, 33.32], [4.99, 0.02, 33.32], [0.91, 7.34, 32.24], [3.18, 5.86, 32.23], [3.33, 8.6, 32.23], [3.42, 2.99, 32.24], [0.67, 1.51, 32.23], [0.82, 4.25, 32.23], [2.48, 7.27, 31.14], [4.99, 2.92, 31.14], [4.05, 7.18, 30.03], [1.76, 8.67, 30.03], [1.62, 5.95, 30.03], [1.54, 2.84, 30.03], [4.27, 4.32, 30.02], [4.13, 1.6, 30.03], [4.98, 5.82, 28.99], [2.48, 1.46, 28.98], [3.42, 0.07, 27.82], [0.72, 7.33, 27.82], [0.8, 1.39, 27.82], [0.89, 4.4, 27.82], [3.25, 2.98, 27.82], [3.29, 5.71, 27.81], [5.0, 0.02, 26.74], [2.46, 4.37, 26.75], [1.57, 0.08, 25.64], [4.12, 1.43, 25.62], [4.25, 7.32, 25.65], [4.13, 4.41, 25.64], [1.61, 5.7, 25.65], [1.68, 2.89, 25.64], [4.99, 2.93, 24.66]], "relaxed_positions_A": [[2.51, 1.45, 6.93], [1.62, 3.08, 7.28], [4.36, 1.4, 7.28], [4.05, 4.21, 7.28], [5.02, 2.9, 8.12], [5.02, 8.69, 8.62], [0.84, 4.21, 9.49], [0.72, 1.51, 9.49], [3.46, 2.97, 9.49], [2.51, 1.45, 10.45], [5.02, 2.9, 10.98], [1.69, 0.14, 11.92], [1.79, 2.81, 11.92], [4.05, 1.39, 11.92], [2.51, 4.35, 12.71], [2.51, 1.45, 13.33], [0.82, 1.31, 14.13], [3.23, 2.98, 14.13], [3.48, 0.06, 14.13], [0.0, 2.9, 15.07], [5.02, 0.0, 15.53], [4.2, 1.59, 16.47], [4.3, 4.26, 16.47], [1.54, 2.84, 16.47], [2.51, 1.45, 17.27], [5.02, 2.9, 17.88], [3.33, 2.76, 18.68], [3.23, 0.09, 18.68], [0.97, 1.51, 18.68], [2.5, 4.36, 19.67], [2.5, 1.44, 20.09], [1.68, 3.04, 21.02], [4.3, 1.39, 20.98], [4.05, 4.28, 21.01], [5.01, 2.9, 21.8], [-0.0, 8.68, 22.43], [0.79, 4.25, 23.26], [0.72, 1.55, 23.23], [3.44, 2.91, 23.25], [2.46, 1.36, 24.17], [5.02, 5.8, 6.93], [4.13, 7.43, 7.28], [1.85, 5.75, 7.28], [1.54, 8.56, 7.28], [2.51, 7.24, 8.12], [2.51, 4.35, 8.62], [3.35, 8.56, 9.49], [3.23, 5.86, 9.49], [0.95, 7.32, 9.49], [5.02, 5.8, 10.45], [2.51, 7.24, 10.98], [4.2, 4.49, 11.92], [4.3, 7.16, 11.92], [1.54, 5.74, 11.92], [0.0, 8.69, 12.71], [5.02, 5.79, 13.33], [3.33, 5.65, 14.13], [0.72, 7.33, 14.13], [0.97, 4.4, 14.13], [2.51, 7.24, 15.07], [2.51, 4.35, 15.53], [1.69, 5.94, 16.47], [1.79, 8.61, 16.47], [4.05, 7.19, 16.47], [0.0, 5.79, 17.27], [2.51, 7.24, 17.88], [0.82, 7.1, 18.68], [0.72, 4.43, 18.68], [3.48, 5.85, 18.68], [-0.0, 8.68, 19.66], [0.0, 5.81, 20.11], [4.17, 7.4, 21.01], [1.79, 5.7, 21.06], [1.54, 8.63, 21.02], [2.51, 7.25, 21.99], [2.5, 4.37, 22.49], [3.32, 8.63, 23.15], [3.31, 5.84, 23.18], [0.9, 7.28, 23.17], [0.01, 5.89, 24.24], [2.48, 1.52, 39.98], [0.94, 4.55, 40.93], [3.12, 3.04, 40.96], [3.3, 5.76, 40.87], [3.42, 0.05, 40.91], [0.69, 7.25, 40.89], [0.84, 1.2, 40.98], [2.45, 4.48, 39.87], [4.99, 8.59, 39.87], [4.04, 4.24, 38.72], [1.75, 5.83, 38.71], [1.59, 2.91, 38.84], [1.64, 8.69, 38.81], [4.15, 1.45, 38.83], [4.13, 7.36, 38.68], [4.98, 2.95, 37.6], [2.48, 7.24, 37.57], [3.42, 5.9, 36.52], [0.68, 4.42, 36.51], [0.83, 7.15, 36.51], [0.92, 1.55, 36.52], [3.19, 0.07, 36.51], [3.33, 2.81, 36.51], [4.99, 5.82, 35.42], [2.48, 1.48, 35.42], [1.53, 5.74, 34.31], [4.29, 7.23, 34.33], [4.14, 4.49, 34.33], [4.04, 1.4, 34.31], [1.78, 2.89, 34.33], [1.63, 0.14, 34.33], [2.48, 4.37, 33.23], [4.99, 0.03, 33.23], [0.92, 7.35, 32.14], [3.19, 5.86, 32.14], [3.33, 8.6, 32.13], [3.42, 3.0, 32.14], [0.68, 1.52, 32.14], [0.83, 4.26, 32.13], [2.48, 7.27, 31.04], [4.99, 2.92, 31.04], [4.06, 7.18, 29.97], [1.79, 8.68, 29.95], [1.6, 5.96, 29.96], [1.54, 2.82, 29.95], [4.28, 4.33, 29.97], [4.13, 1.61, 29.96], [4.97, 5.82, 28.83], [2.5, 1.47, 28.82], [3.45, 0.06, 27.73], [0.76, 7.33, 27.71], [0.82, 1.36, 27.72], [0.83, 4.42, 27.74], [3.22, 2.99, 27.73], [3.33, 5.78, 27.76], [5.03, -0.01, 26.61], [2.45, 4.39, 26.64], [1.59, 0.04, 25.49], [4.13, 1.39, 25.51], [4.27, 7.3, 25.5], [4.17, 4.44, 25.5], [1.64, 5.74, 25.52], [1.7, 2.81, 25.49], [4.99, 2.92, 24.61]], "largest_force_eV_per_A": 0.077}, "notes_on_the_results": {"warnings": ["The slab of MgPdF₆ carries a field, by which its levels are put 0.22 eV higher at the interface than in its middle. The values are less sure for that.", "Alone, the slab of MgPdF₆ has states deep in its gap, as a face that isn't fully reconstructed does. Its bare levels, the dipole and the work may therefore be far from a real surface's, and so may the line-up where the crystals hardly bond.", "The joined cell has next to no gap in r²SCAN, so the offsets depend on how the states there are filled.", "Alone, the slab of MgPdF₆ has rearranged, moving an atom of Mg by 2.0 Å. Its bare levels are that slab's, and the work is measured against it."]}, "run_times": ["structure search with the learned potential PET-MAD and D3 (144 atoms): 322 s on 16 vCPUs (AMD EPYC).", "r²SCAN+rVV10 potentials and edges of a bulk crystal in our DFT code, 2 runs (8 to 20 atoms): 14 to 50 s each on 16 vCPUs (Intel Xeon).", "HSE06 band edges of a bulk crystal in our DFT code (20 atoms): 26 s on 60 vCPUs (Intel Xeon).", "HSE06 band edges of a bulk crystal in our DFT code (8 atoms): 21 s on 16 vCPUs (Intel Xeon).", "r²SCAN+rVV10 relaxation of a slab in our DFT code, 4 runs (64 to 144 atoms): 69 to 3,838 s each on 16 vCPUs (Intel Xeon).", "r²SCAN+rVV10 single point of a slab in our DFT code, 3 runs (64 to 144 atoms): 58 to 736 s each on 16 vCPUs (Intel Xeon)."]}